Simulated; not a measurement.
{"formula": "PSe2", "space_group": "C2/m", "property": "lattice thermal conductivity", "of": {"temperature_K": 300}, "method": {"name": "harmonic phonons by finite displacements in r²SCAN+rVV10", "program": "Our DFT code for the forces and phonopy 4.13 for the interpolation, with our own scripts for the force constants and sums", "known_error": "In our tests of r²SCAN, 11 of 136 crystals with a measured structure had an imaginary mode, and in 7 crystals whose lowest mode was at 20i to 73i cm⁻¹, VASP's lay within 9 cm⁻¹ of it."}, "caution": "Some of these results are doubtful; see the notes after them.", "values": {"conductivity_W_per_m_K": null}, "structure": {"cell": {"a": 15.196, "b": 3.729, "c": 11.907, "beta": 123.01}, "sites": [["P", "4i", 0.1346, 0, 0.4491], ["P", "4i", 0.178, 0, 0.0494], ["Se", "4i", 0.1757, 0, 0.8572], ["Se", "4i", 0.2959, 0, 0.6433], ["Se", "4i", 0.4072, 0, 0.4336], ["Se", "4i", 0.467, 0, 0.0702]], "relaxed_in": "r²SCAN+rVV10", "starting_structure": "a guess, made by putting other elements into another crystal's structure, and relaxing or resizing it with learned potentials"}, "ground_state": {"method": "r²SCAN+rVV10", "program": "our DFT code", "energy_above_hull_meV_per_atom": 117, "magnetic_order": "none"}, "notes_on_the_results": {"notes": ["No conductivity was calculated, since the Boltzmann equation needs every phonon to be real.", "There are imaginary modes at 6 of the 6 wavevectors that were calculated. The lowest calculated mode is 164i cm⁻¹ at Γ. It has 83% of its kinetic energy on P and 17% on Se, and moves the atoms mostly along b. P moves furthest. So the crystal would distort at 0 K, unless zero-point motion prevents it. Heat can make such a structure stable, which harmonic phonons can't show.", "The remaining notes are on the crystal's structure and ground state.", "At its size, the gap in r²SCAN+rVV10 is typically 20 to 40% too narrow, by our tests, and can be under half the real one."]}, "run_times": {"this_property": ["Our DFT code, r²SCAN+rVV10 single point, 97 runs: from 11 s (12 atoms, 224 k-points) to 2.5 min (24 atoms, 112 k-points) on 16 vCPUs, summing to 66 min.", "Our DFT code, r²SCAN DFPT permittivity and Born charges with their ground state (12 atoms, 144 k-points, 225-point k-mesh for the density and further k-points of its own for the field's response): 2.4 min on 16 vCPUs (AMD EPYC).", "phonopy, phonon spectrum and thermal properties from given force constants (12 atoms): 4 s on 4 vCPUs (AMD EPYC).", "phonopy, phonon density of states from given force constants (12 atoms): 3 s on 4 vCPUs (AMD EPYC).", "Together these used 18 vCPU-hours."]}}